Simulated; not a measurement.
{"reaction": "SiH2Cl2 + Br → SiHCl2 + HBr", "what": "Abstraction in the gas: Br takes H from Si.", "about": "One reaction of two uncharged molecules in the gas. The first is a precursor for atomic layer or chemical vapour deposition, a fragment of one or the product of its earlier exchanges, and the other a co-reactant, etchant, by-product or radical that it may meet. Such reactions run where doses overlap, and are only analogues of those on a surface. The reaction was listed by rule, so the same pair may react faster in another way, and its molecules may never have been made. Each is taken as a monomer, though some, such as BH3 and many of Al's, dimerise. Formulas show which atoms are joined, and no multiple bonds.", "method": {"program": "PySCF 2.15.1, in Gaussian basis sets with density fitting. Elements beyond Kr have scalar-relativistic core potentials, and lighter ones no relativity.", "search": "The learned potential OrbMol-v2 searched each molecule's shapes, conformers and spins. It sought the path from random guesses with the bonds half made, and by drawing the free molecules together, and followed each saddle down on both sides. Isomers of one complex are taken to interconvert freely.", "structures": "The lowest few forms of each molecule and the lowest path's saddles were relaxed in ωB97X-D3(BJ), in def2-TZVP with def2-SVP on C and H. So were that path's intermediates, and the reactants' complex and the deepest one where the potential binds them by over 34 kJ/mol, in one whole spin. That functional also gave the harmonic vibrations (by finite differences), the dipoles, the Mayer bond orders and the Hirshfeld charges, whose free atoms are spherical, spin-restricted Hartree–Fock ones.", "energies": "Single points on those structures in def2-TZVPD, with no counterpoise correction. ωB97M-V is the main method, and each molecule has the spin that is lowest in it. Open shells are unrestricted, and so is a singlet saddle, pair's complex or molecule with a partly filled d shell, where ωB97X-D3(BJ) finds that lower. Those states were tested for stability only in that functional, from which the others start. The d⁰ molecules of Cr, Ru and Os were tested too, unless a doubt says otherwise, but are taken as open shells only where all four functionals prefer that by 8 kJ/mol or more, since exact exchange favours it. Other singlet molecules are restricted and untested. r²SCAN has no exact exchange, and usually puts barriers too low. Spin–orbit coupling is left out, but for the levels of free O, OH and halogen atoms, which are from separate first-order PBE0 runs in our DFT code.", "CCSD(T)": "On restricted Hartree–Fock orbitals with a frozen core, in def2-TZVPP, plus MP2's change on going to def2-QZVPP. It isn't extrapolated to a complete basis. Transition metals' outer s and p shells, and the d shells of Ga to Br and In to I, are correlated in these valence bases with no counterpoise correction, which overbinds their saddles and complexes (by up to 26 kJ/mol, or 39%, in a few tests in MP2).", "thermal_terms": "Ideal gases at 1 bar, of rigid rotors with unscaled harmonic vibrations, each in one conformer. The entropy of modes under about 100 cm⁻¹ is damped by Grimme's formula. All the methods share these terms.", "rates": "Transition-state theory from the free reactants over each saddle, with Eckart's tunnelling. That is in series with their meeting, as hard spheres 5 Å across, and with the products' parting, by detailed balance with such a meeting (or for a single product, with its falling apart at kT/h). They're forward rates, in the limit of high pressure, with any complex in a steady state. An error of 10 kJ/mol changes one eightfold at 300 °C. The shared entropies' error can be tenfold too, and isn't in the spread."}, "known_errors": ["Against measurements on small molecules, ωB97M-V missed three of our five marks. Its reaction enthalpies are off by 7 kJ/mol on average (8%) in 27 cases with no transition metal, which passed, and by 20 (24%) in 14 with one, which missed. Its 16 rates of abstraction are off threefold on average, which passed. Its 12 other rates are off twentyfold, and their changes between like cases by 106%, which missed. The worst are its only two of transition metals: Ti(NMe2)4 with NH3 is ten million times too slow, for no known reason, and Fe(CO)4 with H2, which changes spin, 20,000 times too fast. Its 20 activation energies are off by 7 kJ/mol (42%), which missed. In that order CCSD(T), which lacks that Ti case, is off by 6%, 16%, elevenfold, eightfold and 21%. Four more cases have no calculated rate. Nearly all the rates are of silanes and germanes, and none is of Mo, W, Ru, Rh or Ir, nor of an exchange between centres, a silylation, an addition to an oxo or a transfer of O.", "In 47 random cases with a rate, most of them small, a separate search from other random starts gave one over ten times higher in 1 (2%), by 300,000 times, and over ten times lower in 2.", "DFT refines only the potential's lowest saddle for a stage, unless that fails. "], "molecules": {"SiH2Cl2": {"spin": "singlet", "reacting_bonds": ["Si–H 1.47 Å, order 0.94"], "charges_e": ["Si +0.35"], "dipole_D": 1.23, "symmetry_number": 2}, "Br": {"spin": "doublet", "dipole_D": 0.0, "symmetry_number": 1}, "SiHCl2": {"spin": "doublet", "dipole_D": 1.08, "symmetry_number": 1}, "HBr": {"spin": "singlet", "reacting_bonds": ["Br–H 1.42 Å, order 0.99"], "charges_e": ["Br -0.10"], "dipole_D": 0.95, "symmetry_number": 1}}, "reaction_enthalpy_at_298_K_kJ_mol": {"ωB97M-V": 27.7, "PW6B95-D3(BJ)": 13.7, "PBE0-D3(BJ)": 6.0, "r²SCAN-D4": -0.8, "CCSD(T)": 20.9, "range": "28.5 kJ/mol, 206% of their mean size", "signs": "too near zero to tell"}, "of_which_zero_point_kJ_mol": -8.9, "reaction_entropy_at_298_K_J_mol_K": 33.3, "ωB97M-V_reaction_free_energy_at_1_bar_kJ_mol": {"100 °C": 15.3, "200 °C": 11.9, "300 °C": 8.5, "400 °C": 5.2}, "paths": [{"whole_spin": "doublet", "tries": 216, "path": "The lowest found. A lower one may exist.", "stages": [{"saddle_between": "the reactants' complex and the products' complex, by descents in DFT", "imaginary_mode_cm-1": "54i", "enthalpy_over_the_free_reactants_at_298_K_kJ_mol": {"ωB97M-V": 26.3, "PW6B95-D3(BJ)": 9.4, "PBE0-D3(BJ)": -0.8, "r²SCAN-D4": -6.5, "CCSD(T)": 18.9, "range": "32.8 kJ/mol, 265% of their mean size", "signs": "differ"}, "of_which_zero_point_kJ_mol": -7.3, "entropy_at_298_K_J_mol_K": -78.4, "parting": ["Si–H 2.66 Å, order 0.06"], "forming": ["Br–H 1.43 Å, order 0.94"], "charge_on_the_first_reactants_atoms_e": 0.09, "spin_on_them": 0.95, "structure_Å": "Cl 0.00 0.00 0.00; Si -1.40 -1.39 0.51; H -2.02 -1.93 -0.72; H -1.38 -3.69 1.85; Cl -2.85 -0.53 1.67; Br -2.41 -4.68 1.87"}]}], "rates": {"°C": [100, 200, 300, 400], "log10_rate_constant_cm3_per_molecule_and_s": {"ωB97M-V": [-14.3, -13.4, -12.8, -12.4], "PW6B95-D3(BJ)": [-11.9, -11.5, -11.3, -11.1], "PBE0-D3(BJ)": [-10.5, -10.4, -10.4, -10.3], "r²SCAN-D4": [-9.9, -9.9, -10.0, -10.0], "CCSD(T)": [-13.2, -12.6, -12.1, -11.8], "range": [4.4, 3.5, 2.8, 2.4]}, "ωB97M-V_log10_chance_per_collision": [-4.8, -4.0, -3.4, -3.0], "ωB97M-V_limited_at_300_°C_by": "a saddle", "ωB97M-V_tunnelling_factor_at_the_highest_saddle": [1.0, 1.0, 1.0, 1.0]}, "run_times": ["search over shapes, conformers and spins, with the learned potential OrbMol-v2, 3 runs (2 to 5 atoms): 13 to 14 s each on 4 vCPUs (AMD EPYC, Intel Xeon).", "ωB97X-D3(BJ) relaxations and vibrations, and single points in four functionals, in PySCF, 4 runs (1 to 5 atoms): 7 to 81 s each on 4 vCPUs (AMD EPYC).", "search for a reaction's path, with the learned potential OrbMol-v2, 2 runs (6 atoms): 124 to 136 s each on 16 vCPUs (AMD EPYC).", "ωB97X-D3(BJ) saddle search and vibrations, and single points in four functionals, in PySCF (6 atoms): 1,140 s on 8 vCPUs (AMD EPYC).", "CCSD(T) in a triple-zeta basis, and MP2 in that and a quadruple-zeta one, in PySCF (6 atoms): 603 s on 8 vCPUs (AMD EPYC).", "CCSD(T) in a triple-zeta basis, and MP2 in that and a quadruple-zeta one, in PySCF, 4 runs (1 to 5 atoms): 5 to 118 s each on 4 vCPUs (AMD EPYC)."]}